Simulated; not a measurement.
{"step": "AlH(CH3)2I* → AlH(CH3)I* + CH3*", "face": "θ-CuAl₂(101)", "method": "r²SCAN+rVV10 single points in two plane-wave PAW programs, our DFT code and VASP 6.6.1 (at 600 eV, mostly on its GW or hard potentials, with real-space projectors and from a rough start in RPBE), on a saddle and the minima on its two sides, as rev-vdW-DF2 made them from a learned potential's path. They share the slab of 72 atoms, the k-mesh and the smearing. Both values are without spin, so that they can be compared. rev-vdW-DF2 found no moment at the saddle, though r²SCAN may have a lower, magnetic state. The minima needn't be the lowest states of the reactants and products, and a star marks what is adsorbed. This tests the programs, and says nothing of the functional's own error.", "bonded": {"before": "Al to 1 Al and 1 Cu; H to 1 Al; I to 1 Al and 1 Cu", "top": "Al to 1 Al and 1 Cu; C to 1 Al; H to 1 Al; I to 1 Al", "after": "Al to 2 Al and 1 Cu; C to 1 Al; H to 1 Al; I to 1 Al"}, "top_above_the_minimum_before_it_eV": {"our DFT code": 0.325, "VASP": 0.321, "difference": "0.004 eV, 1.2% of their mean size"}, "top_above_the_minimum_after_it_eV": {"our DFT code": 0.663, "VASP": 0.667, "difference": "0.004 eV, 0.6% of their mean size"}, "run_times": ["r²SCAN+rVV10 single point on a slab in our DFT code, with a search for lower electronic states, 3 runs (83 atoms): 160 to 544 s each on 16 vCPUs (AMD EPYC, Intel Xeon)."]}